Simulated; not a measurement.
{"series": "Wet etching of Si(OH)₃–CH₂SiH₃ by HF₂⁻", "what_changes": "the number of explicit waters", "about": "These values are gathered from the members' own records, and the series may have further members that aren't given here. A pair of members is compared in the methods that have both. The methods disagree on it if two put it in opposite orders, each by more than any stated margin, and it's otherwise too close to tell if one is within that margin. Signs are counted likewise. A percentage is null where the mean size is within the margin. Agreement between methods doesn't show that they're right.", "quantities": [{"quantity": "the free-energy barrier at 25 °C, in kJ/mol, as the largest rise from the separate reactants, their complex or an intermediate", "methods_and_checks": ["Each cluster is a free molecule, whose name gives the bond that breaks after a dash, or as atoms 1 and 2 of its SMILES, and one step's rate isn't a film's etch rate. The functionals' values are def2-TZVPD single points by PySCF 2.15.1, in SMD water unless another continuum is named, on B3LYP-D4's structures, which a learned potential proposed, and with B3LYP-D4's vibrations. Any CCSD(T) is Psi4 1.11's DLPNO, with MP2's correction to the basis limit and ωB97M-V's solvation. The separate reactants are the cluster alone, and the etchant with its waters, each at 1 mol/L but for water, which is pure. Every method's barrier is along the path whose top is the lowest found by ωB97M-V, though it may start from a minimum beside that path, and every method's highest free energy is on that same path, which needn't be the lowest by the other methods. These calculations missed their check against measurements. ωB97M-V's barriers are 13 kJ/mol (17%) off on average for molecules in water, and order 49 of 53 clearly different pairs rightly, but its differences are about as far off as the measured ones are large. Against films' etch rates it's 27 kJ/mol (30%) off for Si, Ge and their compounds, and 44 (54%) too low for metals' oxides. It orders only 24 of 35 clear pairs of films rightly, and wrongly makes nitride faster than silica in dilute HF, and Ge slower than Si in H₂O₂.", {"for": ["no further water molecules", "1 further water molecule"], "about": "The continuum alone hydrates a small ion too weakly, so with few waters the separate reactants lie too high, by tens of kJ/mol where there are none, and the levels above them are too low. The barrier can still be much higher, with so little water to carry a proton or hydrate the group that leaves."}], "members": [{"member": "no further water molecules", "note": "Associative. Its record lists a doubt.", "ωB97M-V": 121.5, "PBE0-D3(BJ)": 124.5, "r²SCAN-D4": 117.3, "LC-ωPBE-D3(BJ)": 135.1, "CCSD(T)": 121.9, "ωB97M-V in C-PCM": 124.1}, {"member": "1 further water molecule", "note": "Associative. Its record lists a doubt.", "ωB97M-V": 135.0, "PBE0-D3(BJ)": 137.8, "r²SCAN-D4": 122.9, "LC-ωPBE-D3(BJ)": 151.9, "CCSD(T)": 137.6, "ωB97M-V in C-PCM": 136.9}, {"member": "2 further water molecules", "note": "Associative.", "ωB97M-V": 157.5, "PBE0-D3(BJ)": 154.4, "r²SCAN-D4": 145.8, "LC-ωPBE-D3(BJ)": 175.8, "CCSD(T)": 157.5, "ωB97M-V in C-PCM": 149.6}, {"member": "3 further water molecules", "note": "Associative.", "ωB97M-V": 152.7, "PBE0-D3(BJ)": 146.3, "r²SCAN-D4": 135.0, "LC-ωPBE-D3(BJ)": 170.4, "CCSD(T)": 157.1, "ωB97M-V in C-PCM": 145.8}, {"member": "4 further water molecules", "note": "Associative.", "ωB97M-V": 151.0, "PBE0-D3(BJ)": 141.4, "r²SCAN-D4": 132.7, "LC-ωPBE-D3(BJ)": 164.6, "ωB97M-V in C-PCM": 141.2}, {"member": "6 further water molecules", "note": "Associative.", "ωB97M-V": 151.1, "PBE0-D3(BJ)": 143.7, "r²SCAN-D4": 139.6, "LC-ωPBE-D3(BJ)": 162.7, "ωB97M-V in C-PCM": 146.5}], "agreement": {"margin": 4.0, "all methods": {"on_each_member's_sign": {"agree": 6, "disagree": 0}, "on_each_pair's_order": {"agree": 9, "disagree": 1, "too_close_to_tell": 5}}, "PBE0-D3(BJ) against ωB97M-V": {"on_each_member's_sign": {"agree": 6, "disagree": 0}, "on_each_pair's_order": {"agree": 11, "disagree": 0, "too_close_to_tell": 4}, "mean_difference": -3.45, "mean_absolute_difference_as_percent_of_the_mean_size": 3.7, "mean_absolute_difference_in_changes_between_members_as_percent_of_their_mean_size": 41.6}, "r²SCAN-D4 against ωB97M-V": {"on_each_member's_sign": {"agree": 6, "disagree": 0}, "on_each_pair's_order": {"agree": 12, "disagree": 0, "too_close_to_tell": 3}, "mean_difference": -12.6, "mean_absolute_difference_as_percent_of_the_mean_size": 8.7, "mean_absolute_difference_in_changes_between_members_as_percent_of_their_mean_size": 38.4}, "LC-ωPBE-D3(BJ) against ωB97M-V": {"on_each_member's_sign": {"agree": 6, "disagree": 0}, "on_each_pair's_order": {"agree": 12, "disagree": 0, "too_close_to_tell": 3}, "mean_difference": 15.3, "mean_absolute_difference_as_percent_of_the_mean_size": 10.6, "mean_absolute_difference_in_changes_between_members_as_percent_of_their_mean_size": 21.1}, "ωB97M-V in C-PCM against ωB97M-V": {"on_each_member's_sign": {"agree": 6, "disagree": 0}, "on_each_pair's_order": {"agree": 10, "disagree": 0, "too_close_to_tell": 5}, "mean_difference": -4.12, "mean_absolute_difference_as_percent_of_the_mean_size": 3.9, "mean_absolute_difference_in_changes_between_members_as_percent_of_their_mean_size": 40.2}, "CCSD(T) against ωB97M-V": {"on_each_member's_sign": {"agree": 4, "disagree": 0}, "on_each_pair's_order": {"agree": 5, "disagree": 0, "too_close_to_tell": 1}, "mean_difference": 1.85, "mean_absolute_difference_as_percent_of_the_mean_size": 1.3, "mean_absolute_difference_in_changes_between_members_as_percent_of_their_mean_size": 12.3}}}, {"quantity": "the path's highest free energy above the separate reactants at 25 °C, in kJ/mol", "methods_and_checks": ["Each cluster is a free molecule, whose name gives the bond that breaks after a dash, or as atoms 1 and 2 of its SMILES, and one step's rate isn't a film's etch rate. The functionals' values are def2-TZVPD single points by PySCF 2.15.1, in SMD water unless another continuum is named, on B3LYP-D4's structures, which a learned potential proposed, and with B3LYP-D4's vibrations. Any CCSD(T) is Psi4 1.11's DLPNO, with MP2's correction to the basis limit and ωB97M-V's solvation. The separate reactants are the cluster alone, and the etchant with its waters, each at 1 mol/L but for water, which is pure. Every method's barrier is along the path whose top is the lowest found by ωB97M-V, though it may start from a minimum beside that path, and every method's highest free energy is on that same path, which needn't be the lowest by the other methods. These calculations missed their check against measurements. ωB97M-V's barriers are 13 kJ/mol (17%) off on average for molecules in water, and order 49 of 53 clearly different pairs rightly, but its differences are about as far off as the measured ones are large. Against films' etch rates it's 27 kJ/mol (30%) off for Si, Ge and their compounds, and 44 (54%) too low for metals' oxides. It orders only 24 of 35 clear pairs of films rightly, and wrongly makes nitride faster than silica in dilute HF, and Ge slower than Si in H₂O₂.", {"for": ["no further water molecules", "1 further water molecule"], "about": "The continuum alone hydrates a small ion too weakly, so with few waters the separate reactants lie too high, by tens of kJ/mol where there are none, and the levels above them are too low. The barrier can still be much higher, with so little water to carry a proton or hydrate the group that leaves."}], "members": [{"member": "no further water molecules", "ωB97M-V": 118.5, "PBE0-D3(BJ)": 120.3, "r²SCAN-D4": 106.8, "LC-ωPBE-D3(BJ)": 135.1, "CCSD(T)": 119.1, "ωB97M-V in C-PCM": 121.8}, {"member": "1 further water molecule", "ωB97M-V": 135.0, "PBE0-D3(BJ)": 137.8, "r²SCAN-D4": 122.3, "LC-ωPBE-D3(BJ)": 151.9, "CCSD(T)": 137.6, "ωB97M-V in C-PCM": 136.9}, {"member": "2 further water molecules", "ωB97M-V": 157.5, "PBE0-D3(BJ)": 154.4, "r²SCAN-D4": 145.8, "LC-ωPBE-D3(BJ)": 175.8, "CCSD(T)": 157.5, "ωB97M-V in C-PCM": 149.6}, {"member": "3 further water molecules", "ωB97M-V": 152.7, "PBE0-D3(BJ)": 146.3, "r²SCAN-D4": 135.0, "LC-ωPBE-D3(BJ)": 170.4, "CCSD(T)": 157.1, "ωB97M-V in C-PCM": 145.8}, {"member": "4 further water molecules", "ωB97M-V": 151.0, "PBE0-D3(BJ)": 141.4, "r²SCAN-D4": 132.7, "LC-ωPBE-D3(BJ)": 164.6, "ωB97M-V in C-PCM": 141.2}, {"member": "6 further water molecules", "ωB97M-V": 151.1, "PBE0-D3(BJ)": 143.7, "r²SCAN-D4": 139.6, "LC-ωPBE-D3(BJ)": 162.7, "ωB97M-V in C-PCM": 146.5}], "agreement": {"margin": 4.0, "all methods": {"on_each_member's_sign": {"agree": 6, "disagree": 0}, "on_each_pair's_order": {"agree": 9, "disagree": 1, "too_close_to_tell": 5}}, "PBE0-D3(BJ) against ωB97M-V": {"on_each_member's_sign": {"agree": 6, "disagree": 0}, "on_each_pair's_order": {"agree": 11, "disagree": 0, "too_close_to_tell": 4}, "mean_difference": -3.65, "mean_absolute_difference_as_percent_of_the_mean_size": 3.6, "mean_absolute_difference_in_changes_between_members_as_percent_of_their_mean_size": 37.4}, "r²SCAN-D4 against ωB97M-V": {"on_each_member's_sign": {"agree": 6, "disagree": 0}, "on_each_pair's_order": {"agree": 12, "disagree": 0, "too_close_to_tell": 3}, "mean_difference": -13.9, "mean_absolute_difference_as_percent_of_the_mean_size": 9.7, "mean_absolute_difference_in_changes_between_members_as_percent_of_their_mean_size": 21.4}, "LC-ωPBE-D3(BJ) against ωB97M-V": {"on_each_member's_sign": {"agree": 6, "disagree": 0}, "on_each_pair's_order": {"agree": 12, "disagree": 0, "too_close_to_tell": 3}, "mean_difference": 15.8, "mean_absolute_difference_as_percent_of_the_mean_size": 10.9, "mean_absolute_difference_in_changes_between_members_as_percent_of_their_mean_size": 18.6}, "ωB97M-V in C-PCM against ωB97M-V": {"on_each_member's_sign": {"agree": 6, "disagree": 0}, "on_each_pair's_order": {"agree": 10, "disagree": 0, "too_close_to_tell": 5}, "mean_difference": -4.0, "mean_absolute_difference_as_percent_of_the_mean_size": 4.0, "mean_absolute_difference_in_changes_between_members_as_percent_of_their_mean_size": 39.2}, "CCSD(T) against ωB97M-V": {"on_each_member's_sign": {"agree": 4, "disagree": 0}, "on_each_pair's_order": {"agree": 5, "disagree": 0, "too_close_to_tell": 1}, "mean_difference": 1.9, "mean_absolute_difference_as_percent_of_the_mean_size": 1.3, "mean_absolute_difference_in_changes_between_members_as_percent_of_their_mean_size": 11.3}}}]}